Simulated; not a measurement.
{"material": "R-3m Ti₅Al₂C₃(0001) on Fm-3m MgSe(100)", "family": "metals on semiconductors and insulators", "design": {"substrate": "MgSe", "film": "Ti5Al2C3", "fit": 1}, "method": "One abrupt interface between two stoichiometric slabs in vacuum, at 0 K, with the film strained to the substrate. Indices are on the axes of each space group's standard setting. Each crystal was relaxed beforehand in r²SCAN+rVV10 in VASP. The learned potential PET-MAD ranked its faces and endings, and with D3 chose the arrangement, and but for magnetic metals and some other magnets set the film's thinning and inner displacements and each slab's far face, which DFT holds as they are. r²SCAN+rVV10 in our DFT code (PAW, 480 eV, dipole correction) relaxed up to 6 Å on each side of the interface, and the same atoms of each slab alone, for up to three pairs of endings. The values are those of the pair with the highest work of separation less the cost of its two cuts, which is the potential's less what the bare slabs gain in DFT. Band edges are those of the unstrained bulk crystals in HSE06, plus any spin–orbit shift from r²SCAN in VASP, lined up by the atoms' potentials in each slab's middle, and followed to the interface along any field there.", "check_against_measurements": {"summary": "The barriers were compared with published measurements on 249 pairs, whatever face was measured and with a pair's two barriers related by its measured gap, and were 0.45 eV off for electrons and 0.53 for holes (root mean square), with the largest misses on wide gaps. Their differences between two substrates under one metal beat predicting none, though for electrons only narrowly without the gaps of over 5 eV, but those between two metals on one substrate didn't: they were 0.44 eV off against 0.38, though 70% of those measured at 0.2 eV or more had the right sign. The works were compared with those of 62 pairs, mostly from liquid drops on ceramics or glass and then raised by 28% (the median by which the solid metals' calculated surface energies exceed their liquids' measured surface tensions), and were 0.76 J/m² too high on average, most of all on nitrides, SiC and diamond, and their differences were worse than predicting none (1.04 against 0.54 J/m²). The dipole is unchecked. Where two metals' barriers were calculated to differ by 0.65 eV or more, the measured difference was typically a third of that, so a ranking of metals is the calculation's, and may not hold in real contacts. The 25 electron barriers that were calculated at 0.6 eV or less, with 1.5 eV or more for holes, were 0.5 eV too low on average. About a fifth of the library was added after this comparison: most of its magnets, ordered alloys and semimetals, every crystal of over 24 atoms, and those with Pr, Nd or a noble gas. Eleven electron barriers with those metals, seven of them Cr's, were then 0.77 eV off, or 0.43 without Cr on BN, which was 2.2 eV too low. Three more were stopped unfinished.", "properties": {"electron barrier": {"bar": "missed, with an error in a change of substrate of 0.63 eV, against a bar of 0.40 and 1.31 for predicting no change", "least_change_taken_as_resolved": "0.65 eV"}, "hole barrier": {"bar": "missed, with an error in a change of substrate of 0.80 eV, against a bar of 0.40 and 1.71 for predicting no change", "least_change_taken_as_resolved": "0.8 eV"}}, "failed": {"a barrier's change between two metals on one substrate": "an error of 0.44 eV, against a bar of 0.40 and 0.38 for predicting no change", "work of separation": "an error in a change of 1.04 J/m², against a bar of 0.45 and 0.54 for predicting no change"}}, "known_limit": "Against measurements of liquid metals on crystals with a gap, this method's works of separation did worse than predicting no change. They are those of ideal, clean faces, and can be many times the measured ones, above all on diamond, SiC and nitrides. Our DFT code often warns that a k-mesh, which is shifted off Γ, lacks the crystal's symmetry. For 107 bulk crystals with that warning, the HSE06 gaps were within 0.1 eV of VASP's. Its effect on the slabs is untested.", "warnings": ["Nothing tests how far the two crystals would react in time, or whether this interface could be grown. Other faces, endings or oxygen contents can give very different values."], "caution": "Some of these results are doubtful; see the notes after them.", "substrate": {"formula": "MgSe", "space_group": "Fm-3m", "lattice_lengths_A": [5.451, 5.451, 5.451], "face": "(100)", "cells_in_the_ending": 1, "outer_planes_before_relaxing": "MgSe, MgSe at 2.7 Å", "on_the_relaxed_bare_face": "each element's outermost atom lies at a depth of 0.0 Å for Se and 0.2 Å for Mg", "hse06_gap_eV": 2.54, "r2scan_rvv10_gap_without_spin_orbit_coupling_eV": 2.47, "spin_orbit_coupling_included": true, "bare_ionisation_energy_eV": 5.5, "bare_electron_affinity_eV": 2.97}, "film": {"formula": "Ti5Al2C3", "space_group": "R-3m", "lattice_lengths_A": [3.061, 3.061, 48.44], "face": "(0001)", "cells_in_the_ending": 1, "outer_planes_before_relaxing": "Ti, C at 1.1 Å, Ti at 2.4 Å", "on_the_relaxed_bare_face": "each element's outermost atom lies at a depth of 0.0 Å for Ti, 1.0 Å for C and 7.0 Å for Al", "note": "The lattice lengths are the unstrained crystal's, and the bare levels the strained film's.", "bare_work_function_eV": 4.79}, "fit": "9 cells of Ti₅Al₂C₃(0001) on 5 of MgSe(100), with [10-10] along [001], in 74.3 Å² and 160 atoms; the film is strained by +2.8% and −1.1% in the plane and −0.4% along its normal", "values": {"electron_barrier_eV": -0.35, "hole_barrier_eV": 2.88, "work_of_separation_J_per_m2": 1.99, "shortest_distance_across_A": 2.7, "interface_dipole_eV": 2.17}, "standard_errors": {"electron_barrier_eV": 0.35, "hole_barrier_eV": 0.35, "interface_dipole_eV": 0.35}, "definitions": {"electron_barrier_eV": "The substrate's conduction edge less the Fermi level.", "hole_barrier_eV": "The Fermi level less the substrate's valence edge.", "work_of_separation_J_per_m2": "The energy to part the interface into two relaxed slabs, with the film still strained.", "shortest_distance_across_A": "The shortest distance between an atom of the substrate and one of the film.", "interface_dipole_eV": "How far joining raises the film's levels against the substrate's, from where a common vacuum level puts them.", "standard_errors": "Rough allowances for tied endings, a field in a slab, charge in r²SCAN's bands or a semimetal's gap on the k-mesh. They aren't statistical, and leave out the method's own error."}, "search": ["the learned potential PET-MAD, with D3's dispersion, relaxed 30 placings of 3 pairs of endings, and has a work of separation of 2.48 J/m² for this one", "MgSe ends, before relaxing and in one cell of its face, in MgSe, MgSe at 2.7 Å", "Ti₅Al₂C₃ ends, before relaxing and in one cell of its face, in Ti, C at 1.1 Å, Ti at 2.4 Å"], "other_endings": [], "bonding": "shortest distance across 2.70 Å (Ti–Se, the film's atom first); contacts within 1.17 times their covalent radii and 0.7 Å of both atoms' shortest: Ti–Se 17.5 per nm² at 2.70–3.23 Å, Ti–Mg 20.2 per nm² at 2.89–3.48 Å", "structure": {"cell_A": [[3.854, 3.854, 0.0], [-11.563, 7.709, 0.0], [0.0, 0.0, 46.08]], "symbols": "Mg Se Mg Se Mg Se Mg Se Mg Se Mg Se Mg Se Mg Se Mg Se Mg Se Mg Se Mg Se Mg Se Mg Se Mg Se Mg Se Mg Se Mg Se Mg Se Mg Se Mg Se Mg Se Mg Se Mg Se Mg Se Mg Se Mg Se Mg Se Mg Se Mg Se Mg Se Mg Se Mg Se Mg Se Mg Se Al Ti C Ti Al Ti C Ti C Ti Al Ti C Ti Al Ti C Ti C Ti Al Ti C Ti Al Ti C Ti C Ti Al Ti C Ti Al Ti C Ti C Ti Al Ti C Ti Al Ti C Ti C Ti Al Ti C Ti Al Ti C Ti C Ti Al Ti C Ti Al Ti C Ti C Ti Al Ti C Ti Al Ti C Ti C Ti Al Ti C Ti Al Ti C Ti C Ti", "substrate_atoms": 70, "positions_from_the_learned_potential_A": [[-7.7, 11.56, 6.94], [-5.78, 9.63, 6.73], [-5.78, 9.64, 9.46], [-7.71, 11.56, 9.57], [-7.71, 11.56, 12.26], [-5.78, 9.64, 12.26], [-5.78, 9.64, 14.98], [-7.71, 11.56, 14.98], [0.0, 0.0, 17.71], [-5.78, 9.64, 17.71], [-5.78, 9.64, 20.33], [0.0, 0.0, 20.57], [-7.71, 7.77, 23.11], [-5.71, 9.56, 23.48], [-3.85, 7.71, 6.94], [-1.92, 5.77, 6.73], [-1.93, 5.78, 9.46], [-3.86, 7.71, 9.57], [-3.85, 7.71, 12.26], [-1.93, 5.78, 12.26], [-1.93, 5.78, 14.98], [-3.85, 7.71, 14.98], [-3.85, 7.71, 17.71], [-1.93, 5.78, 17.71], [-1.93, 5.78, 20.34], [-3.86, 7.72, 20.51], [-3.98, 3.91, 23.11], [-1.9, 5.71, 23.32], [-7.7, 7.71, 6.94], [-5.78, 5.77, 6.73], [-5.78, 5.78, 9.46], [-7.71, 7.71, 9.57], [-7.71, 7.71, 12.26], [-5.78, 5.78, 12.26], [-5.78, 5.78, 14.98], [-7.71, 7.71, 14.98], [-7.71, 7.71, 17.71], [-5.78, 5.78, 17.71], [-5.78, 5.78, 20.34], [-7.72, 7.71, 20.51], [-3.8, 7.59, 23.11], [-5.86, 5.81, 23.32], [0.01, 3.85, 6.94], [-9.63, 9.63, 6.73], [1.93, 1.93, 9.46], [-0.0, 3.85, 9.57], [0.0, 3.85, 12.26], [-9.64, 9.64, 12.26], [-9.64, 9.64, 14.98], [0.0, 3.85, 14.98], [0.0, 3.85, 17.71], [-9.64, 9.64, 17.71], [1.93, 1.93, 20.35], [0.01, 3.86, 20.51], [3.84, 3.85, 23.2], [1.94, 1.94, 23.34], [-3.85, 3.85, 6.94], [-1.92, 1.92, 6.73], [-1.93, 1.93, 9.46], [-3.86, 3.85, 9.57], [-3.85, 3.85, 12.26], [-1.93, 1.93, 12.26], [-1.93, 1.93, 14.98], [-3.85, 3.85, 14.98], [-3.85, 3.85, 17.71], [-1.93, 1.93, 17.71], [-1.93, 1.94, 20.33], [-3.85, 3.84, 20.51], [0.05, 3.86, 23.1], [-2.01, 2.01, 23.48], [-0.64, 1.51, 39.35], [3.62, 3.63, 37.13], [1.05, 1.06, 35.98], [-0.67, 1.49, 34.84], [3.6, 3.62, 32.6], [-0.68, 1.48, 30.32], [1.04, 1.06, 29.27], [3.6, 3.62, 27.97], [-0.68, 1.48, 26.7], [1.06, 1.08, 25.71], [-2.79, 3.65, 39.35], [-2.38, 1.92, 37.13], [-1.1, 3.2, 35.98], [-2.81, 3.63, 34.84], [-2.39, 1.91, 32.6], [-2.82, 3.63, 30.32], [-1.1, 3.2, 29.27], [-2.4, 1.91, 27.97], [-2.83, 3.64, 26.67], [-1.11, 3.18, 25.71], [0.21, 4.51, 39.35], [0.62, 2.78, 37.13], [1.9, 4.06, 35.98], [0.19, 4.49, 34.84], [0.61, 2.77, 32.6], [0.18, 4.48, 30.32], [1.9, 4.06, 29.27], [0.62, 2.79, 27.99], [0.19, 4.48, 26.7], [1.9, 4.04, 25.57], [-4.93, 5.79, 39.35], [-4.52, 4.06, 37.13], [-3.24, 5.35, 35.98], [-4.95, 5.77, 34.84], [-4.53, 4.05, 32.6], [-4.96, 5.77, 30.32], [-3.24, 5.35, 29.26], [-4.52, 4.06, 27.96], [-4.95, 5.8, 26.67], [-3.24, 5.39, 25.64], [-1.93, 6.65, 39.35], [-1.52, 4.92, 37.13], [-0.24, 6.2, 35.98], [-1.95, 6.63, 34.84], [-1.54, 4.91, 32.6], [-1.96, 6.62, 30.32], [-0.24, 6.2, 29.26], [-1.52, 4.93, 27.97], [-1.93, 6.63, 26.67], [-0.21, 6.16, 25.57], [-7.07, 7.93, 39.35], [-6.66, 6.2, 37.13], [-5.38, 7.49, 35.98], [-7.09, 7.91, 34.84], [-6.67, 6.19, 32.6], [-7.1, 7.91, 30.32], [-5.38, 7.48, 29.26], [-6.66, 6.21, 27.97], [-7.1, 7.92, 26.7], [-5.42, 7.52, 25.57], [-4.07, 8.79, 39.35], [-3.66, 7.06, 37.13], [-6.24, 4.49, 35.98], [-4.1, 8.77, 34.84], [-3.68, 7.05, 32.6], [-4.1, 8.77, 30.32], [-6.24, 4.49, 29.26], [-3.68, 7.07, 27.96], [-4.09, 8.76, 26.67], [-6.19, 4.49, 25.64], [2.35, 2.37, 39.35], [-8.8, 8.35, 37.13], [-7.52, 9.63, 35.98], [2.33, 2.35, 34.84], [-8.82, 8.33, 32.6], [2.32, 2.34, 30.32], [-7.52, 9.63, 29.27], [-8.79, 8.35, 27.99], [2.34, 2.36, 26.71], [-7.54, 9.63, 25.57], [-10.07, 7.08, 39.35], [-5.81, 9.2, 37.13], [-8.38, 6.63, 35.98], [-10.09, 7.06, 34.84], [-5.82, 9.19, 32.6], [-10.1, 7.05, 30.32], [-8.38, 6.63, 29.27], [-5.82, 9.18, 27.97], [-10.1, 7.05, 26.7], [-8.41, 6.62, 25.71]], "relaxed_positions_A": [[-7.7, 11.56, 6.94], [-5.78, 9.63, 6.73], [-5.78, 9.64, 9.46], [-7.71, 11.56, 9.57], [-7.71, 11.56, 12.26], [-5.78, 9.64, 12.26], [-5.78, 9.64, 14.98], [-7.71, 11.56, 14.98], [0.0, 0.0, 17.71], [-5.78, 9.64, 17.71], [-5.78, 9.64, 20.46], [-0.02, -0.01, 20.46], [-7.76, 7.78, 23.06], [-5.74, 9.56, 23.43], [-3.85, 7.71, 6.94], [-1.92, 5.77, 6.73], [-1.93, 5.78, 9.46], [-3.86, 7.71, 9.57], [-3.85, 7.71, 12.26], [-1.93, 5.78, 12.26], [-1.93, 5.78, 14.98], [-3.85, 7.71, 14.98], [-3.85, 7.71, 17.71], [-1.93, 5.78, 17.71], [-1.93, 5.76, 20.46], [-3.87, 7.7, 20.46], [-4.0, 3.92, 23.11], [-1.88, 5.66, 23.24], [-7.7, 7.71, 6.94], [-5.78, 5.77, 6.73], [-5.78, 5.78, 9.46], [-7.71, 7.71, 9.57], [-7.71, 7.71, 12.26], [-5.78, 5.78, 12.26], [-5.78, 5.78, 14.98], [-7.71, 7.71, 14.98], [-7.71, 7.71, 17.71], [-5.78, 5.78, 17.71], [-5.8, 5.78, 20.46], [-7.71, 7.71, 20.42], [-3.79, 7.57, 23.11], [-5.9, 5.84, 23.24], [0.01, 3.85, 6.94], [-9.63, 9.63, 6.73], [1.93, 1.93, 9.46], [-0.0, 3.85, 9.57], [0.0, 3.85, 12.26], [-9.64, 9.64, 12.26], [-9.64, 9.64, 14.98], [0.0, 3.85, 14.98], [0.0, 3.85, 17.71], [-9.64, 9.64, 17.71], [1.91, 1.91, 20.42], [-0.0, 3.86, 20.42], [3.82, 3.83, 23.12], [1.92, 1.92, 23.14], [-3.85, 3.85, 6.94], [-1.92, 1.92, 6.73], [-1.93, 1.93, 9.46], [-3.86, 3.85, 9.57], [-3.85, 3.85, 12.26], [-1.93, 1.93, 12.26], [-1.93, 1.93, 14.98], [-3.85, 3.85, 14.98], [-3.85, 3.85, 17.71], [-1.93, 1.93, 17.71], [-1.93, 1.94, 20.46], [-3.86, 3.84, 20.46], [0.06, 3.81, 23.06], [-2.01, 1.98, 23.43], [-0.62, 1.53, 39.32], [3.64, 3.65, 37.1], [1.07, 1.08, 35.95], [-0.65, 1.51, 34.81], [3.62, 3.64, 32.57], [-0.66, 1.5, 30.29], [1.06, 1.08, 29.22], [3.62, 3.64, 27.93], [-0.66, 1.5, 26.63], [1.07, 1.09, 25.61], [-2.76, 3.67, 39.32], [-2.36, 1.94, 37.1], [-1.08, 3.22, 35.95], [-2.79, 3.65, 34.81], [-2.37, 1.93, 32.57], [-2.8, 3.64, 30.29], [-1.08, 3.22, 29.22], [-2.37, 1.93, 27.94], [-2.8, 3.65, 26.64], [-1.08, 3.22, 25.65], [0.23, 4.53, 39.32], [0.64, 2.8, 37.1], [1.92, 4.08, 35.95], [0.21, 4.51, 34.81], [0.63, 2.78, 32.57], [0.2, 4.5, 30.29], [1.92, 4.08, 29.22], [0.63, 2.8, 27.95], [0.2, 4.5, 26.66], [1.89, 4.06, 25.55], [-4.91, 5.81, 39.32], [-4.5, 4.08, 37.1], [-3.22, 5.36, 35.95], [-4.93, 5.79, 34.81], [-4.51, 4.07, 32.57], [-4.94, 5.79, 30.29], [-3.22, 5.36, 29.22], [-4.5, 4.07, 27.94], [-4.93, 5.8, 26.63], [-3.23, 5.38, 25.61], [-1.91, 6.67, 39.32], [-1.5, 4.94, 37.1], [-0.22, 6.22, 35.95], [-1.93, 6.65, 34.81], [-1.51, 4.93, 32.57], [-1.94, 6.64, 30.29], [-0.22, 6.22, 29.22], [-1.5, 4.94, 27.94], [-1.93, 6.65, 26.63], [-0.2, 6.21, 25.57], [-7.05, 7.95, 39.32], [-6.64, 6.22, 37.1], [-5.36, 7.51, 35.95], [-7.07, 7.93, 34.81], [-6.65, 6.21, 32.57], [-7.08, 7.93, 30.29], [-5.36, 7.5, 29.22], [-6.64, 6.22, 27.94], [-7.08, 7.93, 26.66], [-5.38, 7.53, 25.56], [-4.05, 8.81, 39.32], [-3.64, 7.08, 37.1], [-6.21, 4.51, 35.95], [-4.08, 8.79, 34.81], [-3.66, 7.07, 32.57], [-4.08, 8.78, 30.29], [-6.22, 4.51, 29.22], [-3.65, 7.08, 27.94], [-4.07, 8.78, 26.64], [-6.2, 4.49, 25.61], [2.38, 2.38, 39.32], [-8.78, 8.36, 37.1], [-7.5, 9.65, 35.95], [2.35, 2.36, 34.81], [-8.79, 8.35, 32.57], [2.34, 2.36, 30.29], [-7.51, 9.65, 29.22], [-8.78, 8.36, 27.95], [2.35, 2.36, 26.62], [-7.52, 9.62, 25.55], [-10.04, 7.09, 39.32], [-5.79, 9.22, 37.1], [-8.36, 6.65, 35.95], [-10.07, 7.08, 34.81], [-5.8, 9.21, 32.57], [-10.08, 7.07, 30.29], [-8.36, 6.65, 29.22], [-5.8, 9.21, 27.94], [-10.08, 7.07, 26.63], [-8.36, 6.64, 25.65]], "largest_force_eV_per_A": 0.045}, "notes_on_the_results": {"warnings": ["The Fermi level has reached r²SCAN's own conduction band, whose carriers hold it back, so the barriers are less sure. The edges are read just behind the relaxed atoms.", "A negative barrier's size isn't reliable, since the edges were corrected after the charge had settled, and the k-mesh misses the band's extremum. It means that there is little or no barrier, and that the other is about the gap."]}, "run_times": ["structure search with the learned potential PET-MAD and D3 (160 atoms): 150 s on 16 vCPUs (AMD EPYC).", "r²SCAN+rVV10 potentials and edges of a bulk crystal in our DFT code (2 atoms): 5 s on 16 vCPUs (AMD EPYC).", "HSE06 band edges of a bulk crystal in our DFT code (2 atoms): 6 s on 16 vCPUs (AMD EPYC).", "r²SCAN+rVV10 relaxation of a slab in our DFT code, 3 runs (70 to 160 atoms): 149 to 1,508 s each on 16 vCPUs (Intel Xeon).", "r²SCAN+rVV10 single point of a slab in our DFT code, 3 runs (70 to 160 atoms): 186 to 2,822 s each on 16 vCPUs (Intel Xeon)."]}